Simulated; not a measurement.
{"material": "Pbcn V₂C(110) on P-4m2 InGaP₂(100) [zincblende (110)]", "family": "metals on semiconductors and insulators", "design": {"substrate": "InGaP2", "film": "V2C", "fit": 1}, "method": "One abrupt interface between two stoichiometric slabs in vacuum, at 0 K, with the film strained to the substrate. Indices are on the axes of each space group's standard setting. Each crystal was relaxed beforehand in r²SCAN+rVV10 in VASP. The learned potential PET-MAD ranked its faces and endings, and with D3 chose the arrangement, and but for magnetic metals and some other magnets set the film's thinning and inner displacements and each slab's far face, which DFT holds as they are. r²SCAN+rVV10 in our DFT code (PAW, 480 eV, dipole correction) relaxed up to 6 Å on each side of the interface, and the same atoms of each slab alone, for up to three pairs of endings. The values are those of the pair with the highest work of separation less the cost of its two cuts, which is the potential's less what the bare slabs gain in DFT. Band edges are those of the unstrained bulk crystals in HSE06, plus any spin–orbit shift from r²SCAN in VASP, lined up by the atoms' potentials in each slab's middle, and followed to the interface along any field there.", "check_against_measurements": {"summary": "The barriers were compared with published measurements on 249 pairs, whatever face was measured and with a pair's two barriers related by its measured gap, and were 0.45 eV off for electrons and 0.53 for holes (root mean square), with the largest misses on wide gaps. Their differences between two substrates under one metal beat predicting none, though for electrons only narrowly without the gaps of over 5 eV, but those between two metals on one substrate didn't: they were 0.44 eV off against 0.38, though 70% of those measured at 0.2 eV or more had the right sign. The works were compared with those of 62 pairs, mostly from liquid drops on ceramics or glass and then raised by 28% (the median by which the solid metals' calculated surface energies exceed their liquids' measured surface tensions), and were 0.76 J/m² too high on average, most of all on nitrides, SiC and diamond, and their differences were worse than predicting none (1.04 against 0.54 J/m²). The dipole is unchecked. Where two metals' barriers were calculated to differ by 0.65 eV or more, the measured difference was typically a third of that, so a ranking of metals is the calculation's, and may not hold in real contacts. The 25 electron barriers that were calculated at 0.6 eV or less, with 1.5 eV or more for holes, were 0.5 eV too low on average. About a fifth of the library was added after this comparison: most of its magnets, ordered alloys and semimetals, every crystal of over 24 atoms, and those with Pr, Nd or a noble gas. Eleven electron barriers with those metals, seven of them Cr's, were then 0.77 eV off, or 0.43 without Cr on BN, which was 2.2 eV too low. Three more were stopped unfinished.", "properties": {"electron barrier": {"bar": "missed, with an error in a change of substrate of 0.63 eV, against a bar of 0.40 and 1.31 for predicting no change", "least_change_taken_as_resolved": "0.65 eV"}, "hole barrier": {"bar": "missed, with an error in a change of substrate of 0.80 eV, against a bar of 0.40 and 1.71 for predicting no change", "least_change_taken_as_resolved": "0.8 eV"}}, "failed": {"a barrier's change between two metals on one substrate": "an error of 0.44 eV, against a bar of 0.40 and 0.38 for predicting no change", "work of separation": "an error in a change of 1.04 J/m², against a bar of 0.45 and 0.54 for predicting no change"}}, "known_limit": "Against measurements of liquid metals on crystals with a gap, this method's works of separation did worse than predicting no change. They are those of ideal, clean faces, and can be many times the measured ones, above all on diamond, SiC and nitrides.", "warnings": ["Under this face, InGaP₂'s ordered cell has planes with unlike shares of In and Ga, where a random alloy's are alike. So its bare levels and the values belong to this ordering and ending, and needn't be the alloy's.", "InGaP₂ is a small ordered cell, which stands for a crystal whose mixed atoms are usually disordered. Its gap and band edges may differ from a random one's by a few tenths of an eV.", "Nothing tests how far the two crystals would react in time, or whether this interface could be grown. Other faces, endings or oxygen contents can give very different values."], "caution": "Some of these results are doubtful; see the notes after them.", "substrate": {"formula": "InGaP2", "space_group": "P-4m2", "lattice_lengths_A": [3.985, 3.985, 5.709], "face": "(100)", "cells_in_the_ending": 1, "outer_planes_before_relaxing": "GaP, InP at 2.0 Å", "on_the_relaxed_bare_face": "each element's outermost atom lies at a depth of 0.0 Å for P, 0.7 Å for Ga and 2.1 Å for In", "hse06_gap_eV": 1.78, "r2scan_rvv10_gap_without_spin_orbit_coupling_eV": 1.39, "spin_orbit_coupling_included": true, "bare_ionisation_energy_eV": 5.76, "bare_electron_affinity_eV": 3.98}, "film": {"formula": "V2C", "space_group": "Pbcn", "lattice_lengths_A": [4.504, 5.737, 4.997], "face": "(110)", "cells_in_the_ending": 1, "outer_planes_before_relaxing": "V₂, V₂ at 0.9 Å, V₂C₂ at 1.7 Å, V₂C₂ at 2.7 Å", "on_the_relaxed_bare_face": "each element's outermost atom lies at a depth of 0.0 Å for V and 1.4 Å for C", "note": "The lattice lengths are the unstrained crystal's, and the bare levels the strained film's.", "bare_work_function_eV": 3.74}, "fit": "2 cells of V₂C(110) on 3 of InGaP₂(100), with [1-10] along [011], in 68.2 Å² and 168 atoms; the film is strained by −1.8% and −4.7% in the plane and +2.2% along its normal", "values": {"electron_barrier_eV": 1.0, "hole_barrier_eV": 0.78, "work_of_separation_J_per_m2": 4.02, "shortest_distance_across_A": 2.36, "interface_dipole_eV": -1.24}, "standard_errors": {}, "definitions": {"electron_barrier_eV": "The substrate's conduction edge less the Fermi level.", "hole_barrier_eV": "The Fermi level less the substrate's valence edge.", "work_of_separation_J_per_m2": "The energy to part the interface into two relaxed slabs, with the film still strained.", "shortest_distance_across_A": "The shortest distance between an atom of the substrate and one of the film.", "interface_dipole_eV": "How far joining raises the film's levels against the substrate's, from where a common vacuum level puts them."}, "search": ["the learned potential PET-MAD, with D3's dispersion, relaxed 96 placings of 6 pairs of endings, and has a work of separation of 4.11 J/m² for this one", "InGaP₂ ends, before relaxing and in one cell of its face, in GaP, InP at 2.0 Å", "V₂C ends, before relaxing and in one cell of its face, in V₂, V₂ at 0.9 Å, V₂C₂ at 1.7 Å, V₂C₂ at 2.7 Å", "InGaP₂'s indices are on its ordered cell's axes, and its (100) is the (110) face of its parent zincblende"], "other_endings": ["in the same DFT with InGaP₂ ending in InP, GaP at 2.0 Å, which ranks 0.42 J/m² behind: electron barrier 0.87 eV, hole barrier 0.92 eV, dipole −0.76 eV and work of separation 3.60 J/m², with a bare ionisation energy of 5.41 eV for InGaP₂ and V–P nearest across (its joined cell's furthest atom, of In, moved 1.66 Å; less sure, for a rearranged joined cell and the start of a reaction or of mixing)", "in the same DFT with V₂C ending in V₂, V₂C₂ at 0.9 Å, V₂C₂ at 1.8 Å, V₂ at 2.7 Å, which ranks 1.20 J/m² behind: electron barrier 0.77 eV, hole barrier 1.01 eV, dipole −1.46 eV and work of separation 2.57 J/m², with a bare work function of 3.29 eV for V₂C and V–P nearest across (its joined cell's furthest atom, of P, moved 1.64 Å; less sure, for a rearranged joined cell)"], "bonding": "shortest distance across 2.36 Å (V–P, the film's atom first); contacts within 1.17 times their covalent radii and 0.7 Å of both atoms' shortest: V–P 23.4 per nm² at 2.36–2.84 Å, V–Ga 22.0 per nm² at 2.52–3.01 Å, V–In 1.5 per nm² at 2.94 Å", "structure": {"cell_A": [[3.985, 5.709, 0.0], [-7.969, 5.709, 0.0], [0.0, 0.0, 50.4]], "symbols": "In P Ga P In P Ga P In P Ga P In P Ga P In P Ga P In P Ga P In P Ga P In P Ga P In P Ga P In P Ga P In P Ga P In P Ga P In P Ga P In P Ga P In P Ga P In P Ga P In P Ga P In P Ga P V V C C C C V V V V V V V V C C C C V V V V V V V V C C C C V V V V V V V V C C C C V V V V V V V V C C C C V V V V V V V V C C C C V V V V V V V V C C C C V V V V V V V V C C C C V V V V V V", "substrate_atoms": 72, "positions_from_the_learned_potential_A": [[-3.99, 5.31, 7.55], [-2.0, 9.66, 6.99], [-1.99, 8.55, 9.1], [-3.98, 7.24, 9.13], [-3.98, 5.7, 11.16], [-1.99, 9.84, 11.13], [-1.99, 8.56, 13.13], [-3.98, 7.26, 13.13], [-3.98, 5.71, 15.12], [-1.99, 9.87, 15.12], [-1.99, 8.56, 17.11], [-3.98, 7.26, 17.11], [-3.98, 5.71, 19.1], [-1.99, 9.87, 19.1], [-1.99, 8.56, 21.1], [-3.98, 7.26, 21.1], [-3.98, 5.71, 23.09], [-1.99, 9.87, 23.09], [-1.97, 8.53, 25.08], [-4.0, 7.26, 25.08], [-4.04, 5.67, 27.04], [-2.09, 9.81, 27.1], [-3.25, 7.9, 28.51], [-5.74, 6.5, 29.61], [-3.99, 11.01, 7.55], [1.99, 3.95, 6.99], [-5.98, 8.55, 9.1], [0.0, 1.53, 9.13], [-3.98, 11.41, 11.16], [1.99, 4.13, 11.13], [1.99, 2.85, 13.13], [-0.0, 1.55, 13.13], [0.0, 0.0, 15.12], [1.99, 4.16, 15.12], [1.99, 2.85, 17.11], [-0.0, 1.55, 17.11], [0.0, 0.0, 19.1], [1.99, 4.16, 19.1], [1.99, 2.85, 21.1], [-0.0, 1.55, 21.1], [0.0, 0.0, 23.09], [1.99, 4.16, 23.09], [-5.97, 8.55, 25.09], [-0.02, 1.61, 24.99], [3.87, 5.62, 26.79], [1.84, 3.95, 27.28], [-4.85, 10.05, 29.36], [-0.68, 1.45, 28.75], [-0.01, 5.31, 7.55], [-2.0, 3.95, 6.99], [-1.99, 2.84, 9.1], [0.0, 7.24, 9.13], [0.0, 5.7, 11.16], [-1.99, 4.13, 11.13], [-1.99, 2.85, 13.13], [-0.0, 7.26, 13.13], [0.0, 5.71, 15.12], [-1.99, 4.16, 15.12], [-1.99, 2.85, 17.11], [-0.0, 7.26, 17.11], [0.0, 5.71, 19.1], [-1.99, 4.16, 19.1], [-1.99, 2.85, 21.1], [-0.0, 7.26, 21.1], [0.0, 5.71, 23.09], [-1.99, 4.16, 23.09], [-2.01, 2.88, 25.05], [0.03, 7.24, 25.16], [0.08, 5.83, 27.28], [-1.94, 4.3, 26.91], [-1.81, 3.54, 29.16], [-0.97, 7.27, 29.49], [0.06, 6.13, 43.34], [-3.24, 4.2, 43.33], [-1.65, 5.24, 43.41], [0.5, 7.99, 43.41], [-0.24, 2.83, 42.58], [1.77, 5.67, 42.59], [-1.9, 1.86, 42.4], [1.43, 3.77, 42.4], [-1.16, 4.32, 41.66], [-0.51, 8.15, 41.66], [0.8, 5.8, 40.72], [0.21, 1.95, 40.72], [-2.34, 2.54, 39.87], [-1.79, 6.42, 39.87], [-0.07, 7.33, 39.83], [-2.06, 4.48, 39.83], [1.3, 5.02, 38.91], [-0.69, 2.16, 38.91], [-0.41, 4.08, 38.87], [3.01, 5.92, 38.87], [0.42, 6.55, 38.02], [-2.96, 4.69, 38.01], [-1.65, 2.27, 37.13], [1.74, 4.14, 37.13], [-0.81, 4.73, 36.28], [-0.26, 8.6, 36.28], [-2.53, 3.79, 36.22], [-0.54, 6.65, 36.21], [-1.16, 1.49, 35.32], [0.83, 4.34, 35.31], [1.12, 6.26, 35.26], [0.55, 2.4, 35.26], [-2.03, 3.02, 34.42], [-1.42, 6.85, 34.42], [-0.08, 4.44, 33.48], [-0.75, 0.63, 33.51], [0.71, 6.93, 32.69], [-2.68, 5.08, 32.69], [-0.98, 5.98, 32.63], [-2.98, 3.14, 32.64], [0.38, 3.65, 31.6], [2.35, 6.53, 31.69], [-1.34, 2.74, 31.66], [2.05, 4.6, 31.67], [-0.57, 5.22, 30.82], [-3.83, 3.37, 30.8], [1.35, 6.68, 29.94], [0.94, 2.85, 29.76], [-3.92, 8.99, 43.34], [0.75, 1.35, 43.33], [-5.63, 8.1, 43.41], [-3.48, 10.84, 43.41], [-4.22, 5.68, 42.58], [-2.22, 8.52, 42.59], [-5.88, 4.72, 42.4], [-2.55, 6.62, 42.4], [-5.14, 7.18, 41.66], [3.47, 5.29, 41.66], [-3.18, 8.66, 40.72], [-3.78, 4.8, 40.72], [-6.33, 5.4, 39.87], [2.19, 3.57, 39.87], [-4.06, 10.18, 39.83], [-6.05, 7.33, 39.83], [-2.69, 7.88, 38.91], [-4.67, 5.01, 38.91], [-4.4, 6.93, 38.87], [-0.98, 8.78, 38.87], [-3.56, 9.4, 38.02], [1.03, 1.83, 38.01], [-5.64, 5.13, 37.13], [-2.25, 6.99, 37.13], [-4.8, 7.58, 36.28], [3.73, 5.74, 36.28], [-6.51, 6.65, 36.22], [-4.53, 9.51, 36.21], [-5.14, 4.34, 35.32], [-3.14, 7.19, 35.32], [-2.87, 9.12, 35.26], [-3.43, 5.25, 35.27], [-6.04, 5.86, 34.44], [2.56, 4.0, 34.42], [-4.09, 7.32, 33.53], [-4.7, 3.49, 33.51], [-3.27, 9.8, 32.66], [1.29, 2.23, 32.64], [-4.98, 8.85, 32.64], [-6.99, 6.01, 32.65], [-3.58, 6.55, 31.74], [-1.59, 9.4, 31.71], [-5.3, 5.61, 31.76], [-1.88, 7.47, 31.71], [-4.45, 8.09, 30.88], [0.11, 0.49, 30.81], [-2.12, 9.79, 29.79], [-3.29, 5.74, 29.91]], "relaxed_positions_A": [[-3.99, 5.31, 7.55], [-2.0, 9.66, 6.99], [-1.99, 8.55, 9.1], [-3.98, 7.24, 9.13], [-3.98, 5.7, 11.16], [-1.99, 9.84, 11.13], [-1.99, 8.56, 13.13], [-3.98, 7.26, 13.13], [-3.98, 5.71, 15.12], [-1.99, 9.87, 15.12], [-1.99, 8.56, 17.11], [-3.98, 7.26, 17.11], [-3.98, 5.71, 19.1], [-1.99, 9.87, 19.1], [-1.99, 8.56, 21.1], [-3.98, 7.26, 21.1], [-3.98, 5.71, 23.09], [-1.99, 9.87, 23.09], [-1.98, 8.52, 25.07], [-4.01, 7.24, 25.07], [-4.03, 5.69, 27.1], [-2.11, 9.82, 27.08], [-3.14, 7.91, 28.53], [-5.72, 6.51, 29.67], [-3.99, 11.01, 7.55], [1.99, 3.95, 6.99], [-5.98, 8.55, 9.1], [0.0, 1.53, 9.13], [-3.98, 11.41, 11.16], [1.99, 4.13, 11.13], [1.99, 2.85, 13.13], [0.0, 1.55, 13.13], [0.0, 0.0, 15.12], [1.99, 4.16, 15.12], [1.99, 2.85, 17.11], [0.0, 1.55, 17.11], [0.0, 0.0, 19.1], [1.99, 4.16, 19.1], [1.99, 2.85, 21.1], [0.0, 1.55, 21.1], [0.0, 0.0, 23.09], [1.99, 4.16, 23.09], [-5.96, 8.55, 25.09], [-0.02, 1.62, 24.98], [3.88, 5.63, 26.79], [1.89, 3.98, 27.21], [-4.91, 10.06, 29.37], [-0.72, 1.45, 28.73], [-0.01, 5.31, 7.55], [-2.0, 3.95, 6.99], [-1.99, 2.84, 9.1], [0.0, 7.24, 9.13], [0.0, 5.7, 11.16], [-1.99, 4.13, 11.13], [-1.99, 2.85, 13.13], [0.0, 7.26, 13.13], [0.0, 5.71, 15.12], [-1.99, 4.16, 15.12], [-1.99, 2.85, 17.11], [0.0, 7.26, 17.11], [0.0, 5.71, 19.1], [-1.99, 4.16, 19.1], [-1.99, 2.85, 21.1], [0.0, 7.26, 21.1], [0.0, 5.71, 23.09], [-1.99, 4.16, 23.09], [-2.02, 2.87, 25.06], [0.02, 7.23, 25.18], [0.1, 5.79, 27.34], [-1.95, 4.3, 26.92], [-1.82, 3.55, 29.16], [-0.96, 7.28, 29.53], [0.07, 6.16, 43.42], [-3.22, 4.23, 43.4], [-1.63, 5.27, 43.48], [0.51, 8.02, 43.49], [-0.23, 2.86, 42.66], [1.78, 5.7, 42.66], [-1.89, 1.89, 42.47], [1.45, 3.8, 42.47], [-1.14, 4.35, 41.73], [-0.5, 8.18, 41.73], [0.81, 5.83, 40.8], [0.22, 1.98, 40.8], [-2.33, 2.57, 39.94], [-1.78, 6.45, 39.94], [-0.06, 7.36, 39.9], [-2.05, 4.51, 39.9], [1.31, 5.05, 38.99], [-0.67, 2.19, 38.98], [-0.4, 4.11, 38.94], [3.02, 5.95, 38.94], [0.44, 6.58, 38.09], [-2.94, 4.72, 38.09], [-1.64, 2.3, 37.2], [1.75, 4.17, 37.2], [-0.8, 4.76, 36.35], [-0.24, 8.63, 36.35], [-2.52, 3.82, 36.29], [-0.53, 6.68, 36.29], [-1.14, 1.54, 35.38], [0.86, 4.38, 35.37], [1.13, 6.3, 35.32], [0.58, 2.43, 35.32], [-2.03, 3.06, 34.47], [-1.39, 6.89, 34.46], [-0.07, 4.44, 33.54], [-0.75, 0.66, 33.57], [0.72, 6.96, 32.73], [-2.68, 5.11, 32.74], [-0.98, 5.98, 32.66], [-2.99, 3.17, 32.69], [0.38, 3.68, 31.66], [2.36, 6.57, 31.75], [-1.33, 2.77, 31.72], [2.06, 4.64, 31.73], [-0.56, 5.21, 30.83], [-3.84, 3.41, 30.85], [1.32, 6.71, 30.04], [0.86, 2.84, 29.88], [-3.91, 9.02, 43.42], [0.76, 1.38, 43.4], [-5.62, 8.13, 43.48], [-3.47, 10.87, 43.49], [-4.21, 5.71, 42.66], [-2.2, 8.55, 42.66], [-5.87, 4.75, 42.47], [-2.54, 6.65, 42.47], [-5.13, 7.21, 41.73], [3.48, 5.32, 41.73], [-3.17, 8.69, 40.8], [-3.77, 4.83, 40.8], [-6.32, 5.43, 39.94], [2.21, 3.6, 39.94], [-4.05, 10.21, 39.9], [-6.03, 7.36, 39.9], [-2.68, 7.91, 38.99], [-4.66, 5.04, 38.98], [-4.38, 6.96, 38.94], [-0.97, 8.81, 38.94], [-3.55, 9.43, 38.09], [1.04, 1.86, 38.09], [-5.62, 5.16, 37.2], [-2.24, 7.02, 37.2], [-4.79, 7.61, 36.35], [3.74, 5.77, 36.35], [-6.5, 6.68, 36.29], [-4.51, 9.54, 36.29], [-5.12, 4.39, 35.38], [-3.12, 7.24, 35.38], [-2.85, 9.16, 35.33], [-3.41, 5.29, 35.33], [-6.03, 5.91, 34.47], [2.59, 4.04, 34.46], [-4.06, 7.35, 33.58], [-4.71, 3.52, 33.58], [-3.26, 9.82, 32.7], [1.29, 2.25, 32.69], [-4.97, 8.87, 32.67], [-7.0, 6.03, 32.68], [-3.55, 6.58, 31.76], [-1.6, 9.44, 31.76], [-5.28, 5.65, 31.82], [-1.85, 7.5, 31.74], [-4.45, 8.11, 30.9], [0.1, 0.51, 30.83], [-2.08, 9.84, 29.81], [-3.32, 5.77, 29.96]], "largest_force_eV_per_A": 0.078}, "notes_on_the_results": {"warnings": ["The joined cell has rearranged, moving an atom of P in InGaP₂ by 2.0 Å, and another search could end elsewhere.", "The crystals have begun to react or mix, and the values include that. These atoms have lost at least half of their shortest bonds to their own crystal, and are bonded to the other: 1 P of InGaP₂ (from Ga to V)."]}, "run_times": ["structure search with the learned potential PET-MAD and D3 (168 atoms): 658 s on 16 vCPUs (AMD EPYC).", "r²SCAN+rVV10 potentials and edges of a bulk crystal in our DFT code (4 atoms): 5 s on 16 vCPUs (AMD EPYC).", "HSE06 band edges of a bulk crystal in our DFT code (4 atoms): 8 s on 16 vCPUs (AMD EPYC).", "r²SCAN+rVV10 relaxation of a slab in our DFT code, 7 runs (72 to 168 atoms): 72 to 478 s each on 16 vCPUs (Intel Xeon).", "r²SCAN+rVV10 single point of a slab in our DFT code, 3 runs (168 atoms): 232 to 265 s each on 60 vCPUs (AMD EPYC, Intel Xeon).", "r²SCAN+rVV10 single point of a slab in our DFT code, 4 runs (72 to 96 atoms): 180 to 259 s each on 16 vCPUs (Intel Xeon)."]}